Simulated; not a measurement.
{"formula": "Fr2(HF2)F2", "space_group": "P4/mmm", "property": "magnetic ground state among collinear orders", "method": {"name": "r²SCAN", "program": "dft", "known_error": "On insulators without a U in our tests, it told rightly whether a magnet has a net moment or is an antiferromagnet in 124 of 135, missed measured ordered moments by 0.4 μB on average, and gave an order to 9 of 22 that really have none."}, "notes": ["The moments are spins alone, and a site's is that within a sphere whose radius is about 0.4 of its atom's shortest bond.", "A label such as F2 counts that element's sites, in the structure's order.", "The values with spin–orbit coupling rest on a further run, with no atom moved and the spins started along c. All the others leave it out.", "Nearly all the compounds of Fr from which the hull is built are copies of like elements' compounds, so a missing competing phase is likelier than usual.", "Where the moments lie on non-metals, the gap in r²SCAN can be far narrower than a hybrid functional's.", "With spin–orbit coupling a gap in r²SCAN is usually too narrow, so it needn't be nearer the real one than the gap without."], "caution": "Some of these results are doubtful; see the notes after them.", "structure": {"cell": {"a": 4.367, "c": 8.246}, "sites": [["Fr", "1a", 0, 0, 0], ["Fr", "1d", 0.5, 0.5, 0.5], ["H", "1b", 0, 0, 0.5], ["F", "2g", 0, 0, 0.3634], ["F", "2h", 0.5, 0.5, 0.1199]], "relaxed_in": "r²SCAN", "starting_structure": "a guess, made by putting other elements into another crystal's structure, with its cell estimated from like compounds, by learned potentials and a fit to DFT's volumes"}, "values": {"magnetic_order": "antiferromagnetic", "kind_of_order_is_decided_in_this_method": true, "net_moment_μB_per_formula_unit": 0.0, "site_moments_μB": {"F2": [0.48, -0.48]}, "with_spin_orbit": {"sizes_of_spin_moments_μB": {"F": {"from": 0.0, "to": 0.48}}}, "without_it_on_the_same_k_points": {"sizes_of_spin_moments_μB": {"F": {"from": 0.0, "to": 0.48}}}, "list_of_orders": [{"order": "the ground state's order (spins opposed in half of the F2–F2 pairs at 4.37 Å and all at 6.28 Å)", "energy_meV_per_magnetic_atom": -1.1}, {"order": "spins opposed in none of the F2–F2 pairs at 4.37 Å and all at 6.28 Å", "energy_meV_per_magnetic_atom": -1.0}, {"order": "spins opposed in all of the F2–F2 pairs at 4.37 Å and all at 6.28 Å", "energy_meV_per_magnetic_atom": -1.0}, {"order": "spins opposed in half of the F2–F2 pairs at 4.37 Å and none at 6.28 Å", "energy_meV_per_magnetic_atom": 0.0}, {"order": "parallel spins", "energy_meV_per_magnetic_atom": 0}]}, "ground_state": {"method": "r²SCAN", "program": "dft", "energy_above_hull_meV_per_atom": 18}, "notes_on_the_results": {"notes": ["By their coarse meshes of k-points, the list's energies can be several meV off.", "The crystal's relaxation began in space group P2/m with 7 atoms in the primitive cell, and ended within 0.03 Å of the higher symmetry of space group P4/mmm.", "Spins are parallel out to 1.98 Å, and opposed in half of the F2–F2 pairs at 4.37 Å and in half at 4.79 Å. The spins form (101) layers 0.9 to 2.9 Å apart, two up and two down.", "This is the lowest state found from 18 collinear starts. The list's distances and energies, per magnetic atom, are from rougher runs with fewer k-points, on the structure relaxed from parallel spins. With the two compared states relaxed and with the full k-points, this state lies 1.0 meV per magnetic atom below parallel spins. The list leaves out further states, from 0.0 up. The atoms that count as magnetic here are half of the F."]}}